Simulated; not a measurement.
{"formula": "FrRaNbS4", "space_group": "P2_1/m", "property": "relaxed structure and formation energy", "method": {"name": "r²SCAN+rVV10", "program": "dft", "known_error": "On compounds with a large volume per atom in our tests, it missed measured formation enthalpies by 0.06 eV per atom and volumes by 1.7% on average."}, "notes": ["The values with spin–orbit coupling rest on a further run, with no atom moved. All the others leave it out.", "The hull is built from a list of measured and predicted phases of these elements, in the same method. Most of those were relaxed by a learned potential and then loosely by DFT, which in a few left the potential's cell as it was.", "A label such as S1 counts that element's sites, in the structure's order.", "Our list of phases has no other structure of this formula, so none was compared.", "Nearly all the compounds of Fr and Ra from which the hull is built are copies of like elements' compounds, so a missing competing phase is likelier than usual.", "The gap in r²SCAN+rVV10 is typically 20 to 30% too narrow, by our tests."], "caution": "Some of these results are doubtful; see the notes after them.", "values": {"formation_energy_eV_per_atom": -1.659, "energy_above_hull_meV_per_atom": 0, "band_gap_eV": 2.6, "gap_is_direct": false, "least_direct_gap_eV": 2.69, "density_g_per_cm3": 4.82, "volume_Å3_per_atom": 32.95, "magnetic_order": "none", "formation_energy_with_spin_orbit_eV_per_atom": -1.659, "band_gap_with_spin_orbit_eV": 2.59, "least_direct_gap_with_spin_orbit_eV": 2.68, "dimensions_of_bonding": 3, "is_polar": false, "nearest_neighbours_Å": {"Nb–S": 2.26, "Ra–S": 3.26, "Fr–S": 3.64}, "neighbours": {"Fr": "10 S at 3.64 to 4.18 Å [1 more S at 4.91 Å]", "Ra": "9 S at 3.26 to 3.66 Å", "Nb": "4 S (3 at 2.26 and 1 at 2.30 Å) [NbS₄ tetrahedron, angles 107 to 113°]", "S1": "1 Nb at 2.30 Å, 4 Ra (1 at 3.28, 1 at 3.64 and 2 at 3.66 Å) and 1 Fr at 3.64 Å", "S2": "1 Nb at 2.26 Å, 1 Ra at 3.26 Å and 3 Fr (2 at 3.64 and 1 at 3.66 Å)", "S3": "1 Nb at 2.26 Å, 2 Ra at 3.30 and 3.51 Å and 3 Fr (1 at 3.75, 1 at 3.99 and 1 at 4.18 Å)"}, "shortest_distances_of_other_pairs_Å": {"Ra–Nb": 3.72}, "lowest_mixture_of_other_formulas": [{"formula": "Fr3NbS4", "space_group": "Pnma", "share_of_atoms": 0.381, "formation_energy_eV_per_atom": -1.467, "structure_is_by_analogy": true}, {"formula": "Ra8Nb7S24", "space_group": "P2_1/c", "share_of_atoms": 0.323, "formation_energy_eV_per_atom": -1.736, "structure_is_by_analogy": true}, {"formula": "Ra11Nb6S28", "space_group": "P1", "share_of_atoms": 0.28, "formation_energy_eV_per_atom": -1.739, "structure_is_by_analogy": true}, {"formula": "RaS", "space_group": "Fm-3m", "share_of_atoms": 0.017, "formation_energy_eV_per_atom": -2.289, "structure_is_by_analogy": true}], "energy_above_that_mixture_meV_per_atom": -16}, "structure": {"cell": {"a": 6.85, "b": 7.118, "c": 10.125, "beta": 110.86}, "sites": [["Fr", "2e", 0.1394, 0.25, 0.4076], ["Ra", "2e", 0.2845, 0.25, 0.9754], ["Nb", "2e", 0.6642, 0.25, 0.7889], ["S", "2e", 0.8396, 0.25, 0.0298], ["S", "2e", 0.8942, 0.25, 0.6746], ["S", "4f", 0.5463, 0.0056, 0.2608]], "relaxed_in": "r²SCAN+rVV10", "before_relaxation": {"source": "a guess, made by putting other elements into another crystal's structure, with its cell estimated from like compounds, by learned potentials and a fit to DFT's volumes", "space_group": "P2_1/m", "cell": {"a": 7.409, "b": 7.122, "c": 9.721, "beta": 107.13}, "sites": [["Fr", "2e", 0.2121, 0.25, 0.434], ["Ra", "2e", 0.2646, 0.25, 0.9515], ["Nb", "2e", 0.6992, 0.25, 0.8023], ["S", "2e", 0.8659, 0.25, 0.0444], ["S", "2e", 0.8984, 0.25, 0.6616], ["S", "4f", 0.4984, 0.0034, 0.2407]]}}, "notes_on_the_results": {"notes": ["DFT reaches this structure both by itself and after a learned potential has taken the relaxation's first steps. No distortion of lower symmetry was looked for, except any that an order of spins or orbitals brings, so the crystal may be unstable against one.", "The crystal's relaxation moved far from the starting structure.", "Through its 9 S, Ra shares faces with 2 Ra and 1 Nb, edges with 2 Ra and 3 Nb, and corners with 4 Ra. Through its 4 S, Nb shares a face with 1 Ra, and edges with 3 Ra. That count leaves out Fr.", "The formation energy is relative to bcc Fr (a calculated form, as the solid has never been made), bcc Ra, bcc Nb and orthorhombic S₈.", "Francium and radium have no stable isotopes, so this crystal is radioactive.", "No moments survive from a start with parallel spins.", "The band gap is indirect, from the zone-boundary point k = (0.5, 0, −0.5) to a point near k = (0.09, 0, −0.25). The least direct gap lies at a point near k = (0.34, 0, −0.33). Here k is in the reciprocal axes of the conventional cell."]}, "run_times": {"relaxation_and_ground_state": ["The learned potential PET-MAD, first guess at the structure, which DFT may not use (14 atoms): 15 s on 4 vCPUs (AMD EPYC).", "r²SCAN+rVV10 single point, 3 runs (14 atoms): from 44 s (18 k-points) to 2.5 min (24 k-points, spin-polarised) on 4 vCPUs (Intel Xeon), summing to 5.7 min.", "r²SCAN+rVV10 single point (14 atoms, 90 k-points): 19 s on 16 vCPUs (Intel Xeon).", "r²SCAN+rVV10 relaxation, 3 runs (14 atoms): from 18 s (18 k-points, 2 steps) to 3.4 min (24 k-points, 14 steps) on 16 vCPUs (Intel Xeon), summing to 5.1 min.", "r²SCAN+rVV10 single point with band energies, 4 runs (14 atoms, 24 k-points): from 12 s (bands at 76 k-points) to 28 s (bands at 20 k-points) on 16 vCPUs, summing to 88 s.", "r²SCAN+rVV10+SOC single point with band energies (14 atoms, 18 k-points, bands at 13 k-points): 1.7 min on 16 vCPUs (Intel Xeon).", "Together these used 2.7 vCPU-hours."]}}